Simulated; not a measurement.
{"series": "Ordered monolayers: R = 1H,1H,2H,2H-perfluorodecyl; bare α-Al₂O₃(1-102); 3.08 molecules per nm²", "what_changes": "the head", "about": "These values are gathered from the members' own records, and the series may have further members that aren't given here. A pair of members is compared in the methods that have both. The methods disagree on it if two put it in opposite orders, each by more than any stated margin, and it's otherwise too close to tell if one is within that margin. Signs are counted likewise. A percentage is null where the mean size is within the margin. Agreement between methods doesn't show that they're right.", "quantities": [{"quantity": "the energy of the equation, per molecule, in eV", "methods_and_checks": ["Plane-wave PAW DFT in VASP 6.6.1, at 0 K with no vibrations. rev-vdW-DF2 relaxed the structures, and r²SCAN+rVV10, optB88-vdW and BEEF-vdW are single points on those. These calculations missed our marks against measured monolayers, as their changes of work function are off by 69 to 87%, mostly too negative, and their energies are unchecked. A second, harder search of 55 random layers found a packing over 0.1 eV lower for 3 of them, by up to 0.3 eV (16%). It moved their changes of work function, which depend strongly on the packing, by about 0.14 eV (12%) on average, and by up to 1.6 eV."], "members": [{"member": "R–COOH → RCOO* + H*", "rev-vdW-DF2": -3.65, "r²SCAN+rVV10": -4.06, "optB88-vdW": -4.25, "BEEF-vdW": -3.43}, {"member": "R–NH₂ → RNH₂*", "rev-vdW-DF2": -2.42, "r²SCAN+rVV10": -2.71, "optB88-vdW": -2.94, "BEEF-vdW": -2.27}, {"member": "R–OH → RO* + H*", "rev-vdW-DF2": -2.4, "r²SCAN+rVV10": -2.72, "optB88-vdW": -2.98, "BEEF-vdW": -2.31}, {"member": "R–PO(OH)₂ → RPO₃H* + H*", "note": "Protons moved as it relaxed. In each cell the molecules have given 4 to the face, where by the equation they give 3. The values are of the relaxed structure.", "rev-vdW-DF2": -4.62, "r²SCAN+rVV10": -5.12, "optB88-vdW": -5.23, "BEEF-vdW": -4.3}, {"member": "R–SH → RS* + H*", "rev-vdW-DF2": -2.01, "r²SCAN+rVV10": -2.3, "optB88-vdW": -2.5, "BEEF-vdW": -1.76}, {"member": "R–SO₃H → RSO₃* + H*", "rev-vdW-DF2": -3.94, "r²SCAN+rVV10": -4.39, "optB88-vdW": -4.53, "BEEF-vdW": -3.79}], "agreement": {"margin": 0.1, "all methods": {"on_each_member's_sign": {"agree": 6, "disagree": 0}, "on_each_pair's_order": {"agree": 14, "disagree": 0, "too_close_to_tell": 1}}, "r²SCAN+rVV10 against rev-vdW-DF2": {"on_each_member's_sign": {"agree": 6, "disagree": 0}, "on_each_pair's_order": {"agree": 14, "disagree": 0, "too_close_to_tell": 1}, "mean_difference": -0.377, "mean_absolute_difference_as_percent_of_the_mean_size": 11.9, "mean_absolute_difference_in_changes_between_members_as_percent_of_their_mean_size": 8.6}, "optB88-vdW against rev-vdW-DF2": {"on_each_member's_sign": {"agree": 6, "disagree": 0}, "on_each_pair's_order": {"agree": 14, "disagree": 0, "too_close_to_tell": 1}, "mean_difference": -0.565, "mean_absolute_difference_as_percent_of_the_mean_size": 17.8, "mean_absolute_difference_in_changes_between_members_as_percent_of_their_mean_size": 4.5}, "BEEF-vdW against rev-vdW-DF2": {"on_each_member's_sign": {"agree": 6, "disagree": 0}, "on_each_pair's_order": {"agree": 14, "disagree": 0, "too_close_to_tell": 1}, "mean_difference": 0.197, "mean_absolute_difference_as_percent_of_the_mean_size": 6.2, "mean_absolute_difference_in_changes_between_members_as_percent_of_their_mean_size": 8.0}}}, {"quantity": "the change of work function, in eV", "methods_and_checks": ["Plane-wave PAW DFT in VASP 6.6.1, at 0 K with no vibrations. rev-vdW-DF2 relaxed the structures, and r²SCAN+rVV10, optB88-vdW and BEEF-vdW are single points on those. These calculations missed our marks against measured monolayers, as their changes of work function are off by 69 to 87%, mostly too negative, and their energies are unchecked. A second, harder search of 55 random layers found a packing over 0.1 eV lower for 3 of them, by up to 0.3 eV (16%). It moved their changes of work function, which depend strongly on the packing, by about 0.14 eV (12%) on average, and by up to 1.6 eV."], "members": [{"member": "R–COOH → RCOO* + H*", "rev-vdW-DF2": -0.07, "r²SCAN+rVV10": -0.05, "optB88-vdW": -0.07, "BEEF-vdW": 0.01}, {"member": "R–NH₂ → RNH₂*", "rev-vdW-DF2": -1.04, "r²SCAN+rVV10": -1.04, "optB88-vdW": -1.05, "BEEF-vdW": -1.02}, {"member": "R–OH → RO* + H*", "rev-vdW-DF2": 0.24, "r²SCAN+rVV10": 0.31, "optB88-vdW": 0.25, "BEEF-vdW": 0.33}, {"member": "R–PO(OH)₂ → RPO₃H* + H*", "note": "Protons moved as it relaxed. In each cell the molecules have given 4 to the face, where by the equation they give 3. The values are of the relaxed structure.", "rev-vdW-DF2": 0.7, "r²SCAN+rVV10": 0.77, "optB88-vdW": 0.71, "BEEF-vdW": 0.8}, {"member": "R–SH → RS* + H*", "rev-vdW-DF2": 1.16, "r²SCAN+rVV10": 1.24, "optB88-vdW": 1.17, "BEEF-vdW": 1.24}, {"member": "R–SO₃H → RSO₃* + H*", "rev-vdW-DF2": 0.6, "r²SCAN+rVV10": 0.66, "optB88-vdW": 0.61, "BEEF-vdW": 0.7}], "agreement": {"margin": 0.3, "all methods": {"on_each_member's_sign": {"agree": 4, "disagree": 0, "too_close_to_tell": 2}, "on_each_pair's_order": {"agree": 14, "disagree": 0, "too_close_to_tell": 1}}, "r²SCAN+rVV10 against rev-vdW-DF2": {"on_each_member's_sign": {"agree": 4, "disagree": 0, "too_close_to_tell": 2}, "on_each_pair's_order": {"agree": 14, "disagree": 0, "too_close_to_tell": 1}, "mean_difference": 0.05, "mean_absolute_difference_as_percent_of_the_mean_size": 7.9, "mean_absolute_difference_in_changes_between_members_as_percent_of_their_mean_size": 4.1}, "optB88-vdW against rev-vdW-DF2": {"on_each_member's_sign": {"agree": 4, "disagree": 0, "too_close_to_tell": 2}, "on_each_pair's_order": {"agree": 14, "disagree": 0, "too_close_to_tell": 1}, "mean_difference": 0.005, "mean_absolute_difference_as_percent_of_the_mean_size": 1.3, "mean_absolute_difference_in_changes_between_members_as_percent_of_their_mean_size": 1.0}, "BEEF-vdW against rev-vdW-DF2": {"on_each_member's_sign": {"agree": 4, "disagree": 0, "too_close_to_tell": 2}, "on_each_pair's_order": {"agree": 14, "disagree": 0, "too_close_to_tell": 1}, "mean_difference": 0.0783, "mean_absolute_difference_as_percent_of_the_mean_size": 12.3, "mean_absolute_difference_in_changes_between_members_as_percent_of_their_mean_size": 3.4}}}]}